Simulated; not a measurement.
{"material": "P-4m2 InGaAs₂(112) [zincblende (110)] on P-43m Cu₃NbSe₄(110)", "family": "junctions of semiconductors and insulators", "design": {"substrate": "Cu3NbSe4", "film": "InGaAs2", "fit": 1}, "method": "One abrupt interface between two stoichiometric slabs in vacuum, at 0 K, with the film strained to the substrate. Indices are on the axes of each space group's standard setting. Each crystal was relaxed beforehand in r²SCAN+rVV10 in VASP. The learned potential PET-MAD ranked its faces and endings, and with D3 chose the arrangement, and but for magnetic metals and some other magnets set the film's thinning and inner displacements and each slab's far face, which DFT holds as they are. r²SCAN+rVV10 in our DFT code (PAW, 480 eV, dipole correction) relaxed up to 6 Å on each side of the interface, and the same atoms of each slab alone, for up to three pairs of endings. The values are those of the pair with the highest work of separation less the cost of its two cuts, which is the potential's less what the bare slabs gain in DFT. Band edges are those of the unstrained bulk crystals in HSE06, plus any spin–orbit shift from r²SCAN in VASP, lined up by the atoms' potentials in each slab's middle, and followed to the interface along any field there.", "check_against_measurements": {"summary": "The valence offsets were compared with published measurements on 103 pairs, whatever face was measured, and the conduction offsets on 40, many of them derived from measured gaps. They were 0.91 and 0.93 eV off (root mean square). Half of the valence offsets were within 0.38 eV, but 19 missed by over 1 eV, and the worst by 3.9 eV. Sorted afterwards, those with a face that is said to be made neutral by a partly filled plane, or with a warning of a field, did no better than predicting no change, and those with a gap of over 6 eV were about 1.2 eV off. The work and the dipole are unchecked. About a fifth of the library was added after this comparison: most of its magnets, ordered alloys and semimetals, every crystal of over 24 atoms, and those with Pr, Nd or a noble gas.", "properties": {"valence offset": {"bar": "missed, with a mean error in a change of 0.92 eV, against a bar of 0.35 and 1.76 for predicting no change", "least_change_taken_as_resolved": "0.95 eV"}, "conduction offset": {"bar": "missed, with a mean error in a change of 0.70 eV, against a bar of 0.35 and 1.42 for predicting no change", "least_change_taken_as_resolved": "0.95 eV"}}}, "warnings": ["InGaAs₂ is a small ordered cell, which stands for a crystal whose mixed atoms are usually disordered. Its gap and band edges may differ from a random one's by a few tenths of an eV.", "Nothing tests how far the two crystals would react in time, or whether this interface could be grown. Other faces, endings or oxygen contents can give very different values."], "caution": "Some of these results are doubtful; see the notes after them.", "substrate": {"formula": "Cu3NbSe4", "space_group": "P-43m", "lattice_lengths_A": [5.622, 5.622, 5.622], "face": "(110)", "cells_in_the_ending": 1, "outer_planes_before_relaxing": "CuSe, CuNbSe₂ at 2.0 Å (the cut goes through a plane of Cu₂Se₂, and leaves it partly filled, with CuSe)", "on_the_relaxed_bare_face": "each element's outermost atom lies at a depth of 0.0 Å for Se, 0.4 Å for Cu and 2.0 Å for Nb", "hse06_gap_eV": 2.15, "r2scan_rvv10_gap_without_spin_orbit_coupling_eV": 1.51, "spin_orbit_coupling_included": true, "bare_ionisation_energy_eV": 5.36, "bare_electron_affinity_eV": 3.22}, "film": {"formula": "InGaAs2", "space_group": "P-4m2", "lattice_lengths_A": [4.129, 4.129, 5.929], "face": "(112)", "cells_in_the_ending": 1, "outer_planes_before_relaxing": "InGaAs₂, InGaAs₂ at 2.2 Å", "on_the_relaxed_bare_face": "each element's outermost atom lies at a depth of 0.0 Å for As, 0.8 Å for In and 0.9 Å for Ga", "note": "The lattice lengths are the unstrained crystal's, and the bare levels the strained film's.", "hse06_gap_eV": 0.56, "r2scan_rvv10_gap_without_spin_orbit_coupling_eV": 0.33, "spin_orbit_coupling_included": true, "bare_ionisation_energy_eV": 4.95, "bare_electron_affinity_eV": 4.39}, "fit": "1 cell of InGaAs₂(112) on 1 of Cu₃NbSe₄(110), with [1-10] along [001], in 44.7 Å² and 92 atoms; the film is strained by −3.7% and −4.5% in the plane and +3.0% along its normal", "values": {"valence_offset_eV": 0.73, "conduction_offset_eV": -0.86, "work_of_separation_J_per_m2": 0.71, "shortest_distance_across_A": 2.49, "interface_dipole_eV": 0.31, "alignment": "straddling (type I), with the lower conduction edge in InGaAs₂ and the higher valence edge in InGaAs₂"}, "standard_errors": {}, "definitions": {"valence_offset_eV": "The film's valence edge less the substrate's.", "conduction_offset_eV": "The film's conduction edge less the substrate's.", "work_of_separation_J_per_m2": "The energy to part the interface into two relaxed slabs, with the film still strained.", "shortest_distance_across_A": "The shortest distance between an atom of the substrate and one of the film.", "interface_dipole_eV": "How far joining raises the film's levels against the substrate's, from where a common vacuum level puts them."}, "search": ["the learned potential PET-MAD, with D3's dispersion, relaxed 32 placings, and has a work of separation of 0.73 J/m² for this one", "Cu₃NbSe₄ ends, before relaxing and in one cell of its face, in CuSe, CuNbSe₂ at 2.0 Å (the cut goes through a plane of Cu₂Se₂, and leaves it partly filled, with CuSe)", "InGaAs₂ ends, before relaxing and in one cell of its face, in InGaAs₂, InGaAs₂ at 2.2 Å", "InGaAs₂'s indices are on its ordered cell's axes, and its (112) is the (110) face of its parent zincblende"], "other_endings": [], "bonding": "shortest distance across 2.49 Å (Ga–Cu, the film's atom first); contacts within 1.17 times their covalent radii and 0.7 Å of both atoms' shortest: Ga–Cu 2.2 per nm² at 2.49 Å, As–Cu 4.5 per nm² at 2.51–2.56 Å, In–Se 2.2 per nm² at 2.86 Å", "structure": {"cell_A": [[5.622, 0.0, 0.0], [0.0, 7.951, 0.0], [0.0, 0.0, 61.44]], "symbols": "Se Cu Cu Nb Se Se Se Cu Cu Se Cu Nb Se Se Se Cu Cu Se Cu Nb Se Se Se Cu Cu Se Cu Nb Se Se Se Cu Cu Se Cu Nb Se Se Se Cu Cu Se Cu Nb Se Se Cu Se As In Ga As As In Ga As As In Ga As As In Ga As As In Ga As As In Ga As As In Ga As As In Ga As As In Ga As As In Ga As As In Ga As", "substrate_atoms": 48, "positions_from_the_learned_potential_A": [[4.3, 0.24, 6.96], [3.05, 2.12, 7.46], [0.01, 0.03, 8.98], [2.81, 7.94, 8.93], [1.38, 2.06, 9.07], [1.4, 6.0, 8.94], [4.23, 3.98, 10.95], [2.76, 5.95, 10.93], [2.85, 1.96, 10.99], [4.21, 7.91, 10.95], [0.0, 3.98, 12.95], [2.81, 3.98, 12.95], [1.4, 5.98, 12.95], [1.4, 1.98, 12.95], [4.23, 0.0, 14.92], [2.81, 1.99, 14.93], [2.81, 5.96, 14.93], [4.23, 3.98, 14.95], [0.0, 0.0, 16.92], [2.81, 0.0, 16.92], [1.4, 2.0, 16.92], [1.4, 5.95, 16.92], [4.23, 3.98, 18.9], [2.81, 5.96, 18.91], [2.81, 1.99, 18.91], [4.23, 0.0, 18.92], [0.0, 3.98, 20.9], [2.81, 3.98, 20.9], [1.4, 5.98, 20.9], [1.4, 1.98, 20.9], [4.23, 0.0, 22.87], [2.81, 1.99, 22.88], [2.81, 5.96, 22.88], [4.23, 3.98, 22.9], [0.0, 0.0, 24.87], [2.81, 0.0, 24.87], [1.4, 2.0, 24.87], [1.4, 5.95, 24.87], [4.22, 3.95, 26.82], [2.84, 5.94, 26.83], [2.79, 1.98, 26.87], [4.23, 7.95, 26.87], [0.06, 3.95, 28.74], [2.85, 3.96, 28.85], [1.41, 5.97, 28.79], [1.47, 1.99, 28.89], [2.48, 5.83, 30.92], [4.39, 4.15, 30.77], [1.91, 0.47, 54.48], [3.09, 6.3, 53.66], [3.02, 2.4, 53.62], [1.66, 4.26, 54.26], [4.81, 2.42, 52.01], [0.73, 0.37, 52.09], [0.65, 4.34, 52.0], [4.83, 6.27, 51.78], [2.0, 4.38, 49.91], [3.51, 2.31, 49.77], [3.42, 6.32, 49.77], [1.95, 0.28, 49.74], [4.82, 6.35, 47.76], [0.71, 4.3, 47.66], [0.63, 0.33, 47.65], [4.82, 2.25, 47.55], [2.01, 0.36, 45.62], [3.53, 6.26, 45.51], [3.45, 2.28, 45.51], [2.01, 4.21, 45.41], [4.82, 2.31, 43.47], [0.71, 0.26, 43.37], [0.63, 4.24, 43.37], [4.82, 6.17, 43.26], [2.01, 4.27, 41.33], [3.53, 2.22, 41.23], [3.45, 6.2, 41.22], [2.01, 0.17, 41.12], [4.82, 6.23, 39.19], [0.71, 4.18, 39.08], [0.63, 0.2, 39.08], [4.82, 2.13, 38.98], [1.91, 0.28, 36.96], [3.46, 6.22, 37.01], [3.47, 2.12, 36.92], [2.05, 4.08, 36.87], [4.79, 2.18, 34.83], [0.82, 0.2, 34.52], [0.58, 4.11, 34.92], [4.89, 6.11, 34.87], [1.59, 4.27, 32.73], [3.29, 2.33, 32.68], [3.12, 6.07, 33.29], [2.1, 0.03, 32.16]], "relaxed_positions_A": [[4.3, 0.24, 6.96], [3.05, 2.12, 7.46], [0.01, 0.03, 8.98], [2.81, 7.94, 8.93], [1.38, 2.06, 9.07], [1.4, 6.0, 8.94], [4.23, 3.98, 10.95], [2.76, 5.95, 10.93], [2.85, 1.96, 10.99], [4.21, 7.91, 10.95], [0.0, 3.98, 12.95], [2.81, 3.98, 12.95], [1.4, 5.98, 12.95], [1.4, 1.98, 12.95], [4.23, 0.0, 14.92], [2.81, 1.99, 14.93], [2.81, 5.96, 14.93], [4.23, 3.98, 14.95], [0.0, 0.0, 16.92], [2.81, 0.0, 16.92], [1.4, 2.0, 16.92], [1.4, 5.95, 16.92], [4.23, 3.98, 18.9], [2.81, 5.96, 18.91], [2.81, 1.99, 18.91], [4.23, 0.0, 18.92], [0.0, 3.98, 20.9], [2.81, 3.98, 20.9], [1.4, 5.98, 20.9], [1.4, 1.98, 20.9], [4.23, 0.0, 22.87], [2.81, 1.99, 22.88], [2.81, 5.96, 22.88], [4.23, 3.98, 22.9], [0.0, 0.0, 24.87], [2.81, 0.0, 24.87], [1.4, 2.0, 24.87], [1.4, 5.95, 24.87], [4.22, 3.95, 26.8], [2.85, 5.94, 26.83], [2.8, 1.98, 26.87], [4.23, 7.95, 26.87], [0.05, 3.96, 28.74], [2.85, 3.98, 28.85], [1.4, 5.97, 28.78], [1.46, 2.01, 28.87], [2.46, 5.85, 30.91], [4.38, 4.16, 30.77], [1.91, 0.46, 54.49], [3.09, 6.29, 53.68], [3.02, 2.38, 53.64], [1.66, 4.25, 54.27], [4.81, 2.41, 52.03], [0.73, 0.36, 52.11], [0.65, 4.33, 52.02], [4.83, 6.25, 51.8], [2.0, 4.37, 49.93], [3.51, 2.3, 49.79], [3.42, 6.31, 49.78], [1.95, 0.27, 49.76], [4.82, 6.34, 47.78], [0.71, 4.29, 47.67], [0.63, 0.32, 47.67], [4.82, 2.24, 47.57], [2.01, 0.35, 45.64], [3.53, 6.25, 45.53], [3.45, 2.27, 45.53], [2.01, 4.2, 45.43], [4.82, 2.3, 43.49], [0.71, 0.25, 43.39], [0.63, 4.23, 43.39], [4.82, 6.16, 43.28], [2.01, 4.26, 41.35], [3.53, 2.21, 41.24], [3.45, 6.19, 41.24], [2.01, 0.16, 41.14], [4.82, 6.22, 39.21], [0.71, 4.17, 39.1], [0.63, 0.19, 39.1], [4.82, 2.12, 39.0], [1.89, 0.28, 36.97], [3.45, 6.22, 37.03], [3.46, 2.1, 36.95], [2.06, 4.07, 36.88], [4.78, 2.17, 34.85], [0.81, 0.2, 34.53], [0.6, 4.1, 34.93], [4.89, 6.1, 34.89], [1.59, 4.27, 32.74], [3.29, 2.32, 32.68], [3.14, 6.06, 33.3], [2.1, 0.03, 32.17]], "largest_force_eV_per_A": 0.019}, "notes_on_the_results": {"warnings": ["Cu₃NbSe₄'s bare levels, and so the dipole, are those of its partly filled plane, and may be far from a real surface's. So may the line-up, where the crystals hardly bond."]}, "run_times": ["structure search with the learned potential PET-MAD and D3 (92 atoms): 107 s on 16 vCPUs (Intel Xeon).", "r²SCAN+rVV10 potentials and edges of a bulk crystal in our DFT code, 2 runs (4 to 8 atoms): 6 s each on 16 vCPUs (AMD EPYC).", "HSE06 band edges of a bulk crystal in our DFT code, 2 runs (4 to 8 atoms): 7 to 23 s each on 16 vCPUs (AMD EPYC).", "r²SCAN+rVV10 relaxation of a slab in our DFT code, 3 runs (44 to 92 atoms): 64 to 184 s each on 16 vCPUs (Intel Xeon).", "r²SCAN+rVV10 single point of a slab in our DFT code, 3 runs (44 to 92 atoms): 42 to 386 s each on 16 vCPUs (AMD EPYC, Intel Xeon)."]}